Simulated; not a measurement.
{"formula": "V9Se8", "space_group": "P1", "property": "orbital make-up of the electronic states", "method": {"name": "r²SCAN, with Löwdin's projections of the states", "program": "our DFT code", "known_error": "In our tests on 61 crystals, our DFT code and VASP agreed within 0.05 eV on a centre and 1 point on a share nine times in ten, but another choice of orbitals often changes a share by 10 to 60% of itself, and typically moves a centre by 0.1 eV, or by 0.3 for an early metal's d and 0.7 for a metal's p."}, "notes": ["Our DFT code projects the states on free atoms' orbitals, made orthogonal by Löwdin's method, and our own script averages over energy, so counts and shares are approximate.", "A shell's centre is the mean energy of the middle 80% of its filled states, over all its element's atoms, and its marks are the means around their 10% and 90% points. Its count includes its share of the bonds, so a formally empty shell has one too.", "Energies are from the valence-band top, and states are counted down to −17 eV. A shell may have gaps between its marks, so its centre is a mean and needn't be a level. Weight in a distant band can pull a mark far out, and the centre too.", "The shares of the highest filled and the lowest empty state are means over any states that are degenerate with them. Those within 0.3 eV can differ, since a flatter band nearby can outweigh that state.", "The rest of the states lies in shells that aren't named, such as most elements' outer s, or in no orbital, as between the atoms. Most metals' empty p shells aren't projected on, so their neighbours' counts and shares take in part of that weight.", "These states are calculated without spin–orbit coupling, which would split Se 4p.", "The remaining notes are on the crystal's structure and ground state.", "r²SCAN can choose the wrong magnetic order, or give one to a crystal that really has none."], "caution": "The crystal's structure or ground state is in some doubt; see the notes after the results.", "values": {"filled_shells": {"V 3d": {"electrons_per_atom": 3.9, "centre_eV": -1.73, "lower_mark_eV": -4.6, "upper_mark_eV": -0.4}, "Se 4p": {"electrons_per_atom": 4.6, "centre_eV": -3.95, "lower_mark_eV": -5.7, "upper_mark_eV": -1.9}}, "shares_within_0.3_eV_of_the_valence_band_top_percent": {"V 3d": 80, "Se 4p": 17, "the rest": 3}, "shares_within_0.3_eV_of_the_conduction_band_bottom_percent": {"V 3d": 85, "Se 4p": 12, "the rest": 3}, "shares_of_the_highest_filled_state_percent": {"V 3d": 79, "Se 4p": 19, "the rest": 2}, "shares_of_the_lowest_empty_state_percent": {"V 3d": 89, "Se 4p": 8, "the rest": 3}}, "structure": {"cell": {"a": 6.75, "b": 6.986, "c": 7.318, "alpha": 74.93, "beta": 74.44, "gamma": 88.69}, "sites": [["V", "1a", 0, 0, 0], ["V", "1a", 0.0105, 0.9862, 0.5021], ["V", "1a", 0.178, 0.3723, 0.862], ["V", "1a", 0.2243, 0.3824, 0.3466], ["V", "1a", 0.6702, 0.2269, 0.0262], ["V", "1a", 0.8502, 0.6155, 0.3878], ["V", "1a", 0.8457, 0.6028, 0.8821], ["V", "1a", 0.919, 0.2952, 0.6656], ["V", "1a", 0.9276, 0.3014, 0.2197], ["Se", "1a", 0.136, 0.6364, 0.5542], ["Se", "1a", 0.1389, 0.6446, 0.0562], ["Se", "1a", 0.2633, 0.1175, 0.6501], ["Se", "1a", 0.2693, 0.1106, 0.1577], ["Se", "1a", 0.5895, 0.4897, 0.7298], ["Se", "1a", 0.6051, 0.4985, 0.2244], ["Se", "1a", 0.7232, 0.9568, 0.829], ["Se", "1a", 0.7243, 0.9672, 0.3355]], "relaxed_in": "r²SCAN", "starting_structure": "a guess, made by putting other elements into another crystal's structure, and relaxing or resizing it with learned potentials"}, "ground_state": {"method": "r²SCAN", "program": "our DFT code", "energy_above_hull_meV_per_atom": 97, "magnetic_order": "antiferromagnetic"}, "notes_on_the_results": {"notes": ["The remaining notes are on the crystal's structure and ground state.", "Without a U, the gap in r²SCAN of a compound with moments on an open d shell can be several times too narrow."]}, "run_times": {"this_property": ["Our DFT code, r²SCAN single point with density of states (34 atoms, 75 k-points, 360-point k-mesh for the density of states, spin-polarised): 14 min on 16 vCPUs (AMD EPYC)."]}}